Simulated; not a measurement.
{"formula": "BaAu2F12", "space_group": "P1", "property": "orbital make-up of the electronic states", "method": {"name": "r²SCAN+rVV10, with Löwdin's projections of the states", "program": "our DFT code", "known_error": "In our tests on 61 crystals, our DFT code and VASP agreed within 0.05 eV on a centre and 1 point on a share nine times in ten, but another choice of orbitals often changes a share by 10 to 60% of itself, and typically moves a centre by 0.1 eV, or by 0.3 for an early metal's d and 0.7 for a metal's p."}, "notes": ["Our DFT code projects the states on free atoms' orbitals, made orthogonal by Löwdin's method, and our own script averages over energy, so counts and shares are approximate.", "A shell's centre is the mean energy of the middle 80% of its filled states, over all its element's atoms, and its marks are the means around their 10% and 90% points. Its count includes its share of the bonds, so a formally empty shell has one too.", "What a shell has below the lowest energy that is counted, as in the 2s bands of N, O and F, is left out, so its count can be short.", "Energies are from the valence-band top, and states are counted down to −12 eV, or −17 for Ba 5p. A shell may have gaps between its marks, so its centre is a mean and needn't be a level. Weight in a distant band can pull a mark far out, and the centre too.", "The shares of the highest filled and the lowest empty state are means over any states that are degenerate with them. Those within 0.3 eV can differ, since a flatter band nearby can outweigh that state.", "The rest of the states lies in shells that aren't named, such as most elements' outer s, or in no orbital, as between the atoms. Most metals' empty p shells aren't projected on, so their neighbours' counts and shares take in part of that weight.", "The empty d shell of Ba is projected on for the shares, and not for the counts.", "The d shell of Ba is wide enough to take in part of the neighbours' states, so its weight in the filled states can be too high.", "These states are calculated without spin–orbit coupling, which would split Au 5d and Ba 5p.", "The remaining notes are on the crystal's structure and ground state.", "In our tests on compounds of Rh, Ir, Pd, Pt or Au with oxygen or a halogen, the gap in r²SCAN+rVV10 was typically 30 to 50% narrower than HSE06's, which may itself be too wide."], "caution": "The crystal's structure or ground state is in some doubt; see the notes after the results.", "values": {"filled_shells": {"Ba 5p": {"electrons_per_atom": 6.0, "centre_eV": -9.53, "lower_mark_eV": -9.7, "upper_mark_eV": -8.3}, "Au 5d": {"electrons_per_atom": 7.9, "centre_eV": -5.22, "lower_mark_eV": -6.8, "upper_mark_eV": -0.4}, "F 2p": {"electrons_per_atom": 5.5, "centre_eV": -2.33, "lower_mark_eV": -5.6, "upper_mark_eV": -0.6}}, "shares_within_0.3_eV_of_the_valence_band_top_percent": {"F 2p": 77, "Au 5d": 21, "the rest": 1}, "shares_within_0.3_eV_of_the_conduction_band_bottom_percent": {"F 2p": 55, "Au 5d": 41, "Ba 5d": 1, "the rest": 4}, "shares_of_the_highest_filled_state_percent": {"F 2p": 78, "Au 5d": 21, "the rest": 1}, "shares_of_the_lowest_empty_state_percent": {"F 2p": 52, "Au 5d": 42, "Ba 5d": 1, "the rest": 4}}, "structure": {"cell": {"a": 4.939, "b": 5.432, "c": 9.7, "alpha": 89.68, "beta": 104.31, "gamma": 116.94}, "sites": [["Ba", "1a", 0, 0, 0], ["Au", "1a", 0.4324, 0.3337, 0.7429], ["Au", "1a", 0.9675, 0.4584, 0.259], ["F", "1a", -0.0115, 0.1108, 0.7142], ["F", "1a", 0.0882, 0.5475, 0.0807], ["F", "1a", 0.189, 0.2432, 0.2854], ["F", "1a", 0.3264, 0.7817, 0.3604], ["F", "1a", 0.3881, 0.6181, 0.6447], ["F", "1a", 0.4148, 0.1568, 0.5731], ["F", "1a", 0.4473, 0.5063, 0.9227], ["F", "1a", 0.4794, 0.0489, 0.8546], ["F", "1a", 0.6059, 0.1259, 0.1446], ["F", "1a", 0.7452, 0.6728, 0.2147], ["F", "1a", 0.8368, 0.3599, 0.4259], ["F", "1a", 0.8805, 0.5633, 0.7887]], "relaxed_in": "r²SCAN+rVV10", "starting_structure": "a guess, made by putting other elements into another crystal's structure, and relaxing or resizing it with learned potentials"}, "ground_state": {"method": "r²SCAN+rVV10", "program": "our DFT code", "energy_above_hull_meV_per_atom": 0, "magnetic_order": "none"}, "notes_on_the_results": {"notes": ["The highest energy at which Ba 5p holds most of the states is −9.35 eV, and the next band begins 2.40 eV above that.", "The remaining notes are on the crystal's structure and ground state.", "Only estimates put some other structures of this formula higher, so one may still be lower. They rest partly on a stored DFT result in our DFT code's r²SCAN, shifted by a fit to the scale of our DFT code's r²SCAN+rVV10, and partly on structures that a learned potential relaxed, and DFT didn't."]}, "run_times": {"this_property": ["Our DFT code, r²SCAN+rVV10 single point with density of states, 2 runs (15 atoms, 90 k-points, 936-point k-mesh for the density of states): 60 to 67 s each on 16 vCPUs (AMD EPYC).", "Of these, the runs added for the analysis of the shells (methods run: r²SCAN+rVV10) used 16 vCPU-minutes.", "Of these, the runs added for the analysis of the band edges (methods run: r²SCAN+rVV10) used 18 vCPU-minutes.", "A calculation may also rest on runs that weren't added for it."]}}